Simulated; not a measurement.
{"formula": "Sn2O(CO3)", "space_group": "P2_12_12_1", "property": "effective masses", "method": {"name": "r²SCAN without spin–orbit coupling or phonons, as the bare bands' conductivity masses, averaged over each edge's carriers at 300 K", "program": "The DFT code and BoltzTraP2 26.3.1", "known_error": "We have no test on bands as narrow as its holes', whose masses depend strongly on the functional, and whose real carriers often hop as small polarons, while in our tests the electrons' masses of 12 semiconductors were 8% off HSE06's."}, "notes": ["A carrier's mass is the harmonic mean over directions.", "The distance to the next band is the least at one k-point, among the states within 0.1 eV of the edge.", "Spin–orbit coupling on its heavy atoms can change the masses markedly.", "Coordinates of k are in the reciprocal axes of the conventional cell.", "The remaining notes are on the crystal's structure and ground state.", "The gap in r²SCAN is typically 20 to 30% too narrow, by our tests."], "caution": "Some of these results are doubtful; see the notes after them.", "structure": {"cell": {"a": 5.262, "b": 9.082, "c": 9.61}, "sites": [["Sn", "4a", 0.1719, 0.0988, 0.5003], ["Sn", "4a", 0.1907, 0.6794, 0.7091], ["C", "4a", 0.2611, 0.3567, 0.7382], ["O", "4a", 0.0193, 0.5885, 0.2129], ["O", "4a", 0.0666, 0.4412, 0.752], ["O", "4a", 0.1811, 0.697, 0.9279], ["O", "4a", 0.2327, 0.2162, 0.7499]], "relaxed_in": "r²SCAN", "starting_structure": "a guess, made by putting other elements into another crystal's structure, and relaxing or resizing it with learned potentials"}, "values": {"electron_mass_mₑ": 1.4, "electron_masses_by_direction_mₑ": {"along a": 0.87, "along b": 1.4, "along c": 3.9}, "electron_density_of_states_mass_mₑ": 5.2, "effective_density_of_conduction_states_at_300_K_per_cm3": 3e+20, "conduction_bottom_at": "near k = (0.41, 0.33, 0.29)", "distance_to_the_next_conduction_band_eV": 0.0, "hole_mass_mₑ": 4.9, "hole_masses_by_direction_mₑ": {"along a": 3.5, "along c": 4.8, "along b": 8.0}, "hole_density_of_states_mass_mₑ": 6.1, "effective_density_of_valence_states_at_300_K_per_cm3": 3.7e+20, "valence_top_at": "Γ", "distance_to_the_next_valence_band_eV": 0.0}, "ground_state": {"method": "r²SCAN", "program": "dft", "energy_above_hull_meV_per_atom": 220, "magnetic_order": "none"}, "notes_on_the_results": {"notes": ["With spin–orbit coupling the valence top is at a point near k = (0, 0.17, 0), so the holes' masses may differ from these."]}, "run_times": {"this_property": ["r²SCAN single point with band energies, 6 runs (28 atoms, 24 k-points): from 15 s (bands at 35 k-points) to 68 s (bands at 320 k-points) on 16 vCPUs (AMD EPYC), summing to 5.2 min.", "r²SCAN single point with band energies (28 atoms, 24 k-points, bands at 2 k-points): 14 s on 4 vCPUs (Intel Xeon).", "BoltzTraP2, band interpolation and Boltzmann transport (28 atoms, 8 bands, 687 irreducible k-points): 14 s on 4 vCPUs (AMD EPYC).", "Together these used 85 vCPU-minutes."]}}